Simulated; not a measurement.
{"property": "nucleation of a metal on a surface: a small cluster, flat against heaped", "metal": "Pt", "atoms": 2, "substrate": "Pt(111)", "series": ["Pt clusters on Pt(111), by the number of atoms", "Clusters of 2 atoms on Pt(111), by the metal", "Clusters of 2 Pt atoms, by the substrate"], "slab": "The slab was cut from the bulk crystal, and its lowest 32 atoms are held. Its cell has 64 atoms.", "method": "Plane-wave PAW DFT, with a dipole correction, a 3×3 k-mesh and 0.15 eV of Gaussian smearing, from which the energies are extrapolated to none. r²SCAN+rVV10 (cutoff 570 eV) chose the structures. RPBE (420 eV) and PBEsol (420 eV) relaxed those again wherever they give a value, with no wider search. Each of these has its own lattice constant. In the DFT code each final energy had a search for lower electronic states with collinear spins, which doesn't try every magnetic order. There is no spin–orbit, zero-point or thermal term, and no vibrations were calculated. The free atom is in each method's lowest state, which needn't be the real atom's.", "search": "The learned potentials PET-MAD-S v1.6.0 and PET-OMat-S v1.0.0 (with D3) relaxed 200 random, grown and altered starts, and any that split or came within 4.3 Å of its periodic image was dropped. r²SCAN+rVV10 at 450 eV on a 2×2 k-mesh shifted off Γ began to relax 7 of their low structures, and went on with 4, of which 3 had the full settings. A potential also chose some of the relaxations' steps, but every structure here ends on DFT's own forces (at most 0.06 eV/Å, or 0.08 in the other relaxed methods).", "definitions": "A cluster is heaped if an atom sits on top of others, or stands over 1.2 Å above one and clearly further from the slab, so an upright one counts. Any other is called flat, and can be tilted, puckered or even three-dimensional. Either may be a saddle. One under which a bond of the slab has parted counts apart, as reacted. Reactions, alloying and defects weren't searched for. But for their difference, the energies are of the lower of flat and heaped, and a positive binding is a gain.", "known_errors": "This method missed our own marks against measurements. In r²SCAN+rVV10, dimers' binding on metals had a median error of 47% (0.09 eV; always guessing the measured median gives 34%), too strong in 6 of 14, with the right sign in 10 of 11 changes over 0.1 eV. Lone atoms' binding, nearly all on metals, had a median error of 26% (0.53 eV; always guessing the measured median gives 15%), too strong in 21 of 26, with the right sign in 48 of 62 changes over 0.1 eV. Whether the flat cluster of six is the lower gave the observed wetting in 50 of 59 pairs, and wrongly said 'wets' in 9 and 'does not wet' in 0, while guessing that metals alone are wetted gets 50. No nitride, silica or passivated face was among these. A search of twice the effort from another seed, on 25 random pairs of this sort, ended over 0.1 eV lower for 8 of 129 structures and as much higher for 1 (by at most 1.2 eV, or 11% of that one's binding against free atoms). It found 6 forms that the first hadn't, and missed 3. With a denser mesh (and a metal one layer thicker) or a wider sheet, the binding per atom of 12 clusters of four against free atoms moved by at most 0.09 eV (2%). Heaped less flat moved by at most 0.11 eV (10% of its mean size), but for one case whose new search missed the lowest heap, by 2.0 eV.", "doubts": ["Some of these results are doubtful; see the notes after them."], "energies_eV": {"heaped less flat, for the whole cluster (positive if flat is lower)": {"r²SCAN+rVV10": 2.32, "RPBE": 1.62, "PBEsol": 2.16}, "binding per atom, against lone adatoms": {"r²SCAN+rVV10": 0.16, "RPBE": 0.12, "PBEsol": 0.21}, "binding of the last atom, against a lone adatom": {"r²SCAN+rVV10": 0.32, "RPBE": 0.24, "PBEsol": 0.43}, "energy per atom over the bulk metal": {"r²SCAN+rVV10": 1.11, "RPBE": 0.84, "PBEsol": 1.21}, "binding per atom, against free atoms": {"r²SCAN+rVV10": 5.0, "RPBE": 3.99, "PBEsol": 5.21}}, "agreement_on_the_sign": {"heaped less flat, for the whole cluster (positive if flat is lower)": "all 3 methods agree", "binding per atom, against lone adatoms": "all 3 methods agree"}, "structures_in_r²SCAN+rVV10": {"surface_cell_ang": [[11.1, 0.0], [5.55, 9.62]], "flat": {"shape": "a line", "raised_atoms": 0, "distances_between_neighbours_ang": [2.6], "each_atom's_nearest_in_the_slab_ang": ["Pt 2.54, Pt 2.57, Pt 2.61", "Pt 2.54, Pt 2.58, Pt 2.61"], "heights_over_the_clean_slab's_highest_atom_but_H_ang": [1.91, 1.91], "largest_move_of_a_slab_atom_but_H_ang": 0.16, "bader_charge_e": -0.08, "atoms'_Hirshfeld_moments_muB": [0.0, 0.0], "moment_of_the_cell_muB": 0.0, "work_function_eV": 5.28, "binding_within_the_cluster_lifted_off_and_frozen_eV": 3.02, "binding_of_that_frozen_cluster_to_the_slab_eV": 6.99, "distance_to_its_periodic_image_ang": 8.5, "atoms_from_its_middle_ang": ["Pt 0.65 1.13 0.00", "Pt -0.65 -1.13 0.00"], "nearest_slab_atoms_ang": ["Pt 0.76 -2.04 -1.91", "Pt 2.16 0.38 -1.91", "Pt -0.88 0.51 -1.97", "Pt -2.24 -2.04 -1.86", "Pt 0.66 2.97 -1.86"]}, "heaped": {"shape": "a line", "raised_atoms": 1, "distances_between_neighbours_ang": [2.3], "each_atom's_nearest_in_the_slab_ang": ["Pt 4.51", "Pt 2.53, Pt 2.53, Pt 2.54"], "heights_over_the_clean_slab's_highest_atom_but_H_ang": [4.23, 1.93], "largest_move_of_a_slab_atom_but_H_ang": 0.1, "bader_charge_e": -0.07, "atoms'_Hirshfeld_moments_muB": [-0.5, -0.1], "moment_of_the_cell_muB": 0.0, "work_function_eV": 5.68, "binding_within_the_cluster_lifted_off_and_frozen_eV": 3.7, "binding_of_that_frozen_cluster_to_the_slab_eV": 3.98, "distance_to_its_periodic_image_ang": 11.1, "atoms_from_its_middle_ang": ["Pt -0.01 -0.01 1.15", "Pt 0.01 0.01 -1.15"], "nearest_slab_atoms_ang": ["Pt 0.01 1.70 -3.03", "Pt 1.48 -0.84 -3.03", "Pt -1.46 -0.84 -3.04"]}}, "lone_adatom": {"binding_against_the_free_atom_eV": {"r²SCAN+rVV10": 4.84, "RPBE": 3.87, "PBEsol": 4.99}, "in_r²SCAN+rVV10": {"each_atom's_nearest_in_the_slab_ang": ["Pt 2.54, Pt 2.54, Pt 2.54"], "heights_over_the_clean_slab's_highest_atom_but_H_ang": [1.86], "largest_move_of_a_slab_atom_but_H_ang": 0.14, "bader_charge_e": -0.04, "atoms'_Hirshfeld_moments_muB": [0.0], "moment_of_the_cell_muB": 0.0, "work_function_eV": 5.41}}, "free_atom's_unpaired_electrons": {"r²SCAN+rVV10": 2.0, "RPBE": 2.0, "PBEsol": 2.0}, "bulk_metal_cohesive_energy_eV": {"r²SCAN+rVV10": 6.11, "RPBE": 4.83, "PBEsol": 6.41}, "clean_slab_in_r²SCAN+rVV10": {"work_function_eV": 5.83}, "notes_on_the_results": {"doubts": ["The program questioned the state or energy of the lone adatom in r²SCAN+rVV10 (unconfirmed_nonmagnetic_state), the flat cluster in r²SCAN+rVV10 (unconfirmed_nonmagnetic_state), the heaped cluster in r²SCAN+rVV10 (unconfirmed_state), the clean slab in r²SCAN+rVV10 (unconfirmed_nonmagnetic_state) and the free atom in PBEsol (fractionally_occupied_shell)."]}, "run_times": ["search for a cluster's structures on the learned potential PET-MAD-S v1.6.0, 2 runs (65 to 66 atoms): 118 to 212 s each on 8 vCPUs (AMD EPYC, Intel Xeon).", "search for a cluster's structures on the learned potential PET-OMat-S v1.0.0, 2 runs (65 to 66 atoms): 78 to 264 s each on 8 vCPUs (AMD EPYC).", "r²SCAN+rVV10 points of a first look at a cluster (first steps chosen on PET-MAD-S v1.6.0, corrected to them), in the DFT code, 6 runs (65 to 66 atoms): 67 to 76 s each on 8 vCPUs (AMD EPYC).", "r²SCAN+rVV10 points of a first look at a cluster (first steps chosen on PET-OMat-S v1.0.0, corrected to them), in the DFT code, 5 runs (65 to 66 atoms): 65 to 97 s each on 8 vCPUs (AMD EPYC).", "r²SCAN+rVV10 points that relax a cluster (first steps chosen on PET-OMat-S v1.0.0, corrected to them), in the DFT code, 3 runs (65 to 66 atoms): 38 to 308 s each on 8 vCPUs (AMD EPYC).", "r²SCAN+rVV10 points that relax a cluster (first steps chosen on PET-MAD-S v1.6.0, corrected to them), in the DFT code (66 atoms): 71 s on 8 vCPUs (AMD EPYC).", "r²SCAN+rVV10 points that relax a cluster, with the search for lower states (first steps chosen on PET-OMat-S v1.0.0, corrected to them), in the DFT code, 2 runs (65 to 66 atoms): 1,210 to 1,269 s each on 16 vCPUs (AMD EPYC).", "r²SCAN+rVV10 points that relax a cluster, with the search for lower states (first steps chosen on PET-MAD-S v1.6.0, corrected to them), in the DFT code, 2 runs (66 atoms): 2,982 to 3,747 s each on 16 vCPUs (AMD EPYC).", "RPBE points that relax a cluster, with the search for lower states (first steps chosen on PET-OMat-S v1.0.0, corrected to them), in the DFT code, 2 runs (65 to 66 atoms): 204 to 213 s each on 16 vCPUs (AMD EPYC).", "PBEsol points that relax a cluster, with the search for lower states (first steps chosen on PET-OMat-S v1.0.0, corrected to them), in the DFT code, 2 runs (65 to 66 atoms): 202 to 224 s each on 16 vCPUs (AMD EPYC).", "r²SCAN+rVV10 single points of a cluster lifted off its slab, with the search for lower states, in the DFT code, 2 runs (2 atoms): 46 to 82 s each on 8 vCPUs (AMD EPYC).", "RPBE points that relax a cluster, with the search for lower states (first steps chosen on PET-MAD-S v1.6.0, corrected to them), in the DFT code (66 atoms): 262 s on 16 vCPUs (AMD EPYC).", "PBEsol points that relax a cluster, with the search for lower states (first steps chosen on PET-MAD-S v1.6.0, corrected to them), in the DFT code (66 atoms): 303 s on 16 vCPUs (AMD EPYC).", "r²SCAN+rVV10 relaxation of a bulk metal in the DFT code (1 atoms): 10 s on 8 vCPUs (AMD EPYC).", "r²SCAN+rVV10 relaxation of a clean slab (64 atoms): 1,305 s on 16 vCPUs (AMD EPYC).", "test of whether clusters break a slab's bonds, on the learned potential PET-MAD-S v1.6.0 (68 atoms): 74 s on 4 vCPUs (AMD EPYC).", "test of whether clusters break a slab's bonds, on the learned potential PET-OMat-S v1.0.0 (68 atoms): 52 s on 4 vCPUs (AMD EPYC).", "RPBE relaxation of a bulk metal in the DFT code (1 atoms): 8 s on 8 vCPUs (AMD EPYC).", "RPBE relaxation of a clean slab, 2 runs (64 atoms): 14 to 230 s each on 16 vCPUs (AMD EPYC).", "PBEsol relaxation of a bulk metal in the DFT code (1 atoms): 7 s on 8 vCPUs (AMD EPYC).", "PBEsol relaxation of a clean slab, 2 runs (64 atoms): 18 to 236 s each on 16 vCPUs (AMD EPYC).", "r²SCAN+rVV10 single point of a clean slab, with the search for lower states, in the DFT code (64 atoms): 1,321 s on 16 vCPUs (AMD EPYC).", "r²SCAN+rVV10 states of a free atom in the DFT code (1 atoms): 323 s on 8 vCPUs (AMD EPYC).", "RPBE single point of a clean slab, with the search for lower states, in the DFT code (64 atoms): 271 s on 16 vCPUs (AMD EPYC).", "RPBE states of a free atom in the DFT code (1 atoms): 24 s on 8 vCPUs (AMD EPYC).", "PBEsol single point of a clean slab, with the search for lower states, in the DFT code (64 atoms): 246 s on 16 vCPUs (AMD EPYC).", "PBEsol states of a free atom in the DFT code (1 atoms): 16 s on 8 vCPUs (AMD EPYC)."]}